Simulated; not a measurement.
{"formula": "Ti2Se9", "space_group": "P-1", "property": "effective masses", "method": {"name": "r²SCAN+rVV10 without spin–orbit coupling or phonons, as the bare bands' conductivity masses, averaged over each edge's carriers at 300 K", "program": "The DFT code and BoltzTraP2 26.3.1"}, "notes": ["A carrier's mass is the harmonic mean over directions.", "The distance to the next band is the least at one k-point, among the states within 0.1 eV of the edge.", "Coordinates of k are in the reciprocal axes of the conventional cell."], "caution": "Some of these results are doubtful; see the notes after them.", "structure": {"cell": {"a": 8.189, "b": 8.294, "c": 8.43, "alpha": 97.52, "beta": 95.21, "gamma": 91.06}, "sites": [["Ti", "2i", 0.0893, 0.1491, 0.1152], ["Ti", "2i", 0.4052, 0.3899, 0.3499], ["Se", "2i", 0.052, 0.5897, 0.7731], ["Se", "2i", 0.0812, 0.8414, 0.1611], ["Se", "2i", 0.1125, 0.281, 0.4156], ["Se", "2i", 0.1638, 0.0224, 0.8252], ["Se", "2i", 0.2258, 0.4277, 0.0881], ["Se", "2i", 0.3116, 0.6641, 0.508], ["Se", "2i", 0.4079, 0.0942, 0.1949], ["Se", "2i", 0.468, 0.3154, 0.6459], ["Se", "2i", 0.4758, 0.6923, 0.9214]], "relaxed_in": "r²SCAN+rVV10", "starting_structure": "a guess, made by putting other elements into another crystal's structure, and relaxing or resizing it with learned potentials"}, "values": {"electron_mass_mₑ": 1.4, "electron_masses_by_direction_mₑ": {"along [111]": 0.54, "at 8° from [01−1]": 4.0, "at 19° from [1−1−1]": 8.7}, "electron_density_of_states_mass_mₑ": 2.5, "effective_density_of_conduction_states_at_300_K_per_cm3": 1e+20, "conduction_bottom_at": "Γ", "distance_to_the_next_conduction_band_eV": 0.38, "hole_mass_mₑ": 1.9, "hole_masses_by_direction_mₑ": {"at 21° from a": 1.0, "at 21° from [111]": 2.3, "at 20° from [01−1]": 6.2}, "hole_density_of_states_mass_mₑ": 3.5, "effective_density_of_valence_states_at_300_K_per_cm3": 1.6e+20, "valence_top_at": "near k = (0.31, 0.05, −0.36)", "distance_to_the_next_valence_band_eV": 0.04}, "ground_state": {"method": "r²SCAN+rVV10", "program": "dft", "energy_above_hull_meV_per_atom": 26, "magnetic_order": "none"}, "notes_on_the_results": {"notes": ["The gap of these bands, 0.77 eV, is well under HSE06's with spin–orbit coupling, 1.39, so their edges may be other states than the real ones, or have other shapes.", "The remaining notes are on the crystal's structure and ground state.", "At its size, the gap in r²SCAN+rVV10 is typically 20 to 40% too narrow, by our tests, and can be under half the real one."], "on_the_method": {"known_error": "These bands' gap is far from HSE06's, which our tests don't cover, and a light band's mass can then be off by a factor of two or more."}}, "run_times": {"this_property": ["r²SCAN+rVV10 single point with band energies, 6 runs (22 atoms, 48 k-points): from 15 s (bands at 1 k-point) to 1.8 min (bands at 320 k-points) on 16 vCPUs, summing to 6.9 min.", "BoltzTraP2, band interpolation and Boltzmann transport (22 atoms, 7 bands, 587 irreducible k-points): 8 s on 4 vCPUs (AMD EPYC).", "Together these used 1.8 vCPU-hours."]}}